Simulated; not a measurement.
{"formula": "Fr2AgF4", "space_group": "Cmce", "property": "orbital make-up of the electronic states", "method": {"name": "r²SCAN, with Löwdin's projections of the states", "program": "our DFT code", "known_error": "In our tests on 61 crystals, our DFT code and VASP agreed within 0.05 eV on a centre and 1 point on a share nine times in ten, but another choice of orbitals often changes a share by 10 to 60% of itself, and typically moves a centre by 0.1 eV, or by 0.3 for an early metal's d and 0.7 for a metal's p."}, "notes": ["Our DFT code projects the states on free atoms' orbitals, made orthogonal by Löwdin's method, and our own script averages over energy, so counts and shares are approximate.", "A shell's centre is the mean energy of the middle 80% of its filled states, over all its element's atoms, and its marks are the means around their 10% and 90% points. Its count includes its share of the bonds, so a formally empty shell has one too.", "What a shell has below the lowest energy that is counted, as in the 2s bands of N, O and F, is left out, so its count can be short.", "Energies are from the valence-band top, and states are counted down to −12 eV. A shell may have gaps between its marks, so its centre is a mean and needn't be a level. Weight in a distant band can pull a mark far out, and the centre too.", "The shares of the highest filled and the lowest empty state are means over any states that are degenerate with them. Those within 0.3 eV can differ, since a flatter band nearby can outweigh that state.", "The rest of the states lies in shells that aren't named, such as most elements' outer s, or in no orbital, as between the atoms. Most metals' empty p shells aren't projected on, so their neighbours' counts and shares take in part of that weight.", "The values leave out spin–orbit coupling.", "The remaining notes are on the crystal's structure and ground state.", "Nearly all the compounds of Fr from which the hull is built are copies of like elements' compounds, so a missing competing phase is likelier than usual.", "r²SCAN can choose the wrong magnetic order, or give one to a crystal that really has none."], "caution": "The crystal's structure or ground state is in some doubt; see the notes after the results.", "structure": {"cell": {"a": 14.652, "b": 6.524, "c": 6.524}, "sites": [["Fr", "8d", 0.3562, 0, 0], ["Ag", "4a", 0, 0, 0], ["F", "8d", 0.1452, 0, 0], ["F", "8f", 0, 0.2285, 0.2285]], "relaxed_in": "r²SCAN", "starting_structure": "a guess, made by putting other elements into another crystal's structure, with its cell estimated from like compounds, by learned potentials and a fit to DFT's volumes"}, "values": {"filled_shells": {"Ag 4d": {"electrons_per_atom": 9.3, "centre_eV": -2.8, "lower_mark_eV": -5.0, "upper_mark_eV": -1.1}, "F 2p": {"electrons_per_atom": 5.7, "centre_eV": -2.98, "lower_mark_eV": -5.0, "upper_mark_eV": -1.6}}, "shares_within_0.3_eV_of_the_valence_band_top_percent": {"F 2p": 52, "Ag 4d": 46, "the rest": 2}, "shares_within_0.3_eV_of_the_conduction_band_bottom_percent": {"Ag 4d": 56, "F 2p": 42, "the rest": 3}, "shares_of_the_highest_filled_state_percent": {"F 2p": 51, "Ag 4d": 47, "the rest": 1}, "shares_of_the_lowest_empty_state_percent": {"Ag 4d": 57, "F 2p": 40, "the rest": 3}, "other_spins_edge_below_the_valence_band_top_eV": 0.53, "other_spins_edge_above_the_conduction_band_bottom_eV": 2.99, "top_and_bottom_have_opposite_spins": true}, "ground_state": {"method": "r²SCAN", "program": "our DFT code", "energy_above_hull_meV_per_atom": 0, "magnetic_order": "ferromagnetic", "kind_of_order_is_decided_in_this_method": false}, "notes_on_the_results": {"notes": ["The remaining notes are on the crystal's structure and ground state.", "The magnetic order is undecided, since the lowest states are too close to rank with confidence.", "Without a U, the gap in r²SCAN of a compound with moments on an open d shell can be several times too narrow."]}, "run_times": {"this_property": ["Our DFT code, r²SCAN single point with density of states (14 atoms, 5×5×5 k-mesh, 900-point k-mesh for the density of states, spin-polarised): 93 s on 16 vCPUs (Intel Xeon)."]}}